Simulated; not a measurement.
{"capacitor": "A film of polar (Pca2₁) Hf₀.₅Zr₀.₅O₂ (001), 8 cation planes thick, at the polar bulk's lattice, between Ta-ended TaN(111) electrodes, polarised upwards, with one O moved from the film's outermost layer into the electrode at the top face", "model": "It's a periodic stack at 0 K, which starts as one domain with abrupt, coherent interfaces, though the search may move their outermost anions. One slab of the electrode joins the film's top to the next image's bottom, which shorts the capacitor. The cell's area is 79.2 Å², each plane has 6 of the film's cations, and the electrodes are strained onto it. The alloy is one ordered arrangement, with the same composition in every layer, so its gap can differ from a random alloy's. Unless a change is named, the film starts stoichiometric, with each face ending in half of a plane of O, one for each outermost cation. Polarisation is counted from the cubic fluorite's, with every O kept between its two planes of cations.", "method": "Plane-wave PAW DFT in VASP 6.6.1 at 520 eV, with 2 irreducible k-points, Gaussian smearing of 0.15 eV and no spin. For each face the learned potential PET-MAD proposed structures, from a basin-hopping search of the registry and the outermost atoms' places, at one orientation of the electrode. Where it found several low ones, they were ranked by three DFT steps each, in a film of 6 cation planes whose middle was held as in the bulk. The whole stack's atoms and its third cell vector were then relaxed in r²SCAN+rVV10, with PET-MAD proposing the steps. Every other method is a single point on that structure. In that relaxed stack PET-MAD tried 18 anions to take, 24 places for the atom and 99 starts in which it takes the site of one of the electrode's own non-metal atoms, which goes to the face. After three DFT steps its best starts had 0.97 eV, 4.93 eV, 4.34 eV, 0.95 eV and 0.00 eV over the one that was relaxed in r²SCAN+rVV10, as a neutral cell. The defect repeats every 79 Å² (1.3×10¹⁴ cm⁻²), with its nearest image 5.2 Å away. A defect can trade electrons with the electrodes, and a charged one is then a sheet of charge, which can cost more than a dilute one would. No atom enters or leaves the cell. Where atoms took each other's sites, the defect is given where it ended. The emptied site is carried with the cation planes beside it. The bands' shifts are those of the electrostatic potential at the cations. A barrier is the distance from the Fermi level to the film's band edge, extrapolated to its outermost cations along the straight line of the electrostatic potential at its middle's atoms, whose slope is the field. In a polar (001) fluorite that line is fitted with a tail from each face, which falls to 31% a plane, so its field is the one that the middle would have without the faces' distortions. r²SCAN+rVV10's edges are those of a crystal that repeats the film's middle, on a Γ-centred mesh and without spin–orbit coupling. A layer's offset is null where it lacks a fifth or more of the bulk's anions. The outermost layer has the O on both sides of the outermost cations.", "known_errors": "Against measurements of which electrode takes more oxygen from Hf₀.₅Zr₀.₅O₂, three of four pairs are in the right order, which just misses our mark. TiN rightly comes before RuO₂, Mo and Pt, but W wrongly comes after Pt, by 0.3 eV (9%). Faces of nearly the same energy can have very different barriers, and the search can miss a lower one. Between HfO₂, Hf₀.₅Zr₀.₅O₂ and ZrO₂ on one electrode, beyond the usual shift between those films, 30% of the barriers differed by over 0.25 eV (14% of their mean), and the worst by 2.5 eV, which can reverse the change on switching. So such a difference may come from the face that was found, and not from the film or electrode.", "numerical_checks": "The relaxation took 6 DFT points, and left a largest force of 0.025 eV/Å. A single point with spin ended with moments of up to 0.13 µB, on Zr, and an energy 0.031 eV a cell lower.", "doubts": ["Some of these results are doubtful; see the notes after them."], "the_film's_bulk": {"lattice": "stress-free", "atoms_in_its_cell": 12, "that_cell's_r²SCAN+rVV10_edges_A": [5.245, 5.035, 5.057], "angles_deg": [90.0, 90.0, 90.0], "gaps_eV": {"r²SCAN+rVV10": 4.59, "PBEsol": 4.03, "LDA": 3.97, "RPBE": 4.14, "TASK": 5.33, "HSE06": 5.75}, "the_polar_phase's_r²SCAN+rVV10_polarisation_across_the_film_uC_per_cm2": 54.7, "its_PBEsol_optical_permittivity": 5.22}, "the_electrodes": {"crystal": "rock-salt TaN", "face": "Ta-ended TaN(111)", "r²SCAN+rVV10_bulk_a_b_c_A": [4.387, 4.387, 4.387], "principal_strains_to_fit_the_film_percent": [-2.4, -2.6], "atomic_planes": 7, "atoms_in_its_first_plane": {"Ta": 10}}, "an_exchange_of_atoms": "The moved O has taken the site of one of the electrode's N, which ended 0.5 Å from the emptied site, at a height of 18.8 Å. So the energy is that of this exchange, which can be several eV under that of a vacancy and an interstitial.", "energy_to_make_it_eV": {"r²SCAN+rVV10": 0.39, "PBEsol": 0.55, "LDA": 0.5, "RPBE": 0.6, "the_methods_agree_in_sign": "yes", "PBEsol_on_a_finer_k-mesh": 0.57, "r²SCAN+rVV10_with_spin": 0.38}, "without_the_defect": {"outcome": "It stays polar, with 112% of the bulk's polarisation across its middle.", "r²SCAN+rVV10_barriers_at_the_bottom_and_top_eV": {"for_electrons": [1.02, 1.85], "for_holes": [3.61, 2.78]}, "r²SCAN+rVV10_upward_field_MV_per_cm": 4.7}, "r²SCAN+rVV10_surroundings": {"the_emptied_site": {"height_above_the_bottom_cation_plane_A": 18.49, "its_nearest_atoms_before_A": "Ta 2.12; Hf 2.13; Zr 2.13; Ta 2.39; O 2.60; O 2.69; O 2.96", "and_after_A": "N 0.55; Zr 2.02; Hf 2.06; Ta 2.15; O 2.43; Ta 2.43; Ta 2.73; O 2.93"}, "the_moved_or_added_atom": {"height_above_the_bottom_cation_plane_A": 21.65, "its_nearest_atoms_A": "Ta 2.20; Ta 2.20; Ta 2.23; Ta 2.26; Ta 2.31; N 2.66; N 2.80; N 2.82", "Bader_charge_e": -1.38, "depth_past_the_electrode's_first_plane_of_metal_A": 1.55}, "electrons_that_the_electrode's_own_atoms_gain_at_the_bottom_and_top_by_Bader": [0.01, -0.07], "cation_planes_from_the_bottom": {"height_A": [0.0, 2.49, 5.02, 7.54, 10.06, 12.58, 15.08, 17.58], "cations'_offset_above_their_layer's_anions_A": [null, 0.31, 0.32, 0.32, 0.32, 0.33, 0.33, null], "that_offset_in_the_bulk_A": [0.29, 0.29, 0.29, 0.29, 0.29, 0.29, 0.29, 0.29], "states_at_the_Fermi_level_per_eV_and_cation": [0.27, 0.013, 0.0012, 0.00012, 6e-05, 0.00075, 0.0079, 0.16], "cations'_mean_Bader_charge_e": [2.32, 2.66, 2.67, 2.67, 2.67, 2.67, 2.66, 2.16], "that_offset_without_the_defect_A": [null, 0.31, 0.32, 0.32, 0.32, 0.33, 0.32, null], "the_defect's_shift_of_the_bands_against_the_Fermi_level_eV": [0.0, 0.0, 0.0, 0.0, 0.0, -0.01, -0.01, -0.03]}}, "r²SCAN+rVV10_structure": {"formula": "O96Hf24Zr24Ta40N30", "cell_A": [[5.245, 0.0, 0.0], [0.005, 15.105, 0.0], [1.546, 1.336, 31.041]], "only_these_atoms_are_printed": "those within 4.5 Å of the defect", "the_emptied_site_x_y_z_A": [1.71, 1.28, 18.49], "atoms_x_y_z_A": "Zr 2.56 2.55 15.03; Hf 5.10 14.97 15.08; O 3.35 0.82 15.64; O 0.79 1.57 15.66; O 1.50 3.92 16.35; O 3.96 13.59 16.38; O 4.16 3.52 16.41; O 1.29 14.08 16.43; Hf 0.41 2.56 17.52; Hf 0.13 12.64 17.53; Zr 2.71 10.00 17.56; Zr 2.93 4.81 17.60; Zr 2.84 14.96 17.61; O 2.04 11.96 17.84; O 4.59 0.95 18.06; N 2.11 1.54 18.76; Ta 4.67 10.61 19.78; Ta 1.87 12.06 19.88; Ta 4.01 1.64 19.91; Ta 1.53 3.05 20.15; Ta 1.75 9.07 20.19; Ta 4.14 4.65 20.20; Ta 1.56 0.04 20.24; Ta 4.17 7.61 20.25; Ta 4.24 13.54 20.32; N 0.04 11.99 21.27; N 4.99 0.17 21.27; N 4.99 3.02 21.33; N 5.15 9.17 21.34; N 2.39 13.64 21.51; N 2.40 1.57 21.57; N 2.38 7.56 21.63; O 2.31 10.65 21.65; Ta 0.54 13.61 22.68; Ta 3.46 12.17 22.75; Ta 0.53 1.55 22.75; Ta 0.52 7.62 22.75; Ta 3.46 9.09 22.81; Ta 0.45 10.64 22.82; N 1.59 12.16 23.89; N 1.57 9.12 23.89; N 4.03 13.65 24.19; N 4.01 7.57 24.20; N 3.99 10.64 24.23; Ta 2.14 10.63 25.35"}, "notes_on_the_results": {"doubts": ["In the capacitor that it's compared with, the bottom electrode's plane 1, counted from the film, slid over the next by 1.7 Å, out of its crystal's stacking.", "An atom of N ended 0.5 Å from the emptied site, so the vacancy has changed its form.", "Atoms near the defect ended up to 6.6 Å from their sites, so the energy includes their moving, and it may be spread over several sites."]}, "run_times": ["r²SCAN+rVV10 relaxation of the film's bulk crystal in VASP (12 atoms): 974 s on 32 vCPUs (AMD EPYC).", "r²SCAN+rVV10, PBEsol, LDA, RPBE, TASK band edges of the film's bulk crystal in VASP (12 atoms): 110 s on 32 vCPUs (AMD EPYC).", "HSE06 band edges of the film's bulk crystal in VASP (12 atoms): 2,856 s on 32 vCPUs (AMD EPYC).", "r²SCAN+rVV10 Berry phases and PBEsol optical permittivity of the film's bulk crystal in VASP (12 atoms): 1,084 s on 32 vCPUs (AMD EPYC).", "r²SCAN+rVV10 relaxation of an electrode's bulk crystal in VASP (8 atoms): 528 s on 16 vCPUs (AMD EPYC).", "search for an interface's structure with the learned potential PET-MAD, 2 runs (142 atoms): 635 to 644 s each on 32 vCPUs (AMD EPYC, Intel Xeon).", "first relaxation of a capacitor with the learned potential PET-MAD, 7 runs (178 to 214 atoms): 24 to 48 s each on 8 vCPUs (AMD EPYC, Intel Xeon).", "r²SCAN+rVV10 relaxation of a capacitor in VASP, with steps from PET-MAD, 13 runs (178 to 214 atoms): 2,473 to 5,963 s each on 32 vCPUs (AMD EPYC, Intel Xeon).", "search for a defect's site with the learned potential PET-MAD, 4 runs (214 atoms): 383 to 818 s each on 32 vCPUs (AMD EPYC).", "r²SCAN+rVV10 single point of a capacitor in VASP, with Bader charges by critic2, 2 runs (214 atoms): 1,119 to 2,626 s each on 32 vCPUs (Intel Xeon).", "PBEsol, LDA, RPBE single points of a capacitor in VASP, 2 runs (214 atoms): 1,859 to 2,236 s each on 32 vCPUs (AMD EPYC, Intel Xeon).", "PBEsol single point of a capacitor in VASP, 2 runs (214 atoms): 854 to 2,198 s each on 32 vCPUs (AMD EPYC).", "r²SCAN+rVV10 single point of a capacitor with spin in VASP, 2 runs (214 atoms): 2,452 to 3,561 s each on 32 vCPUs (AMD EPYC).", "TASK single point of a capacitor in VASP (214 atoms): 1,673 s on 32 vCPUs (AMD EPYC).", "r²SCAN+rVV10 band edges and Berry phase of a crystal that repeats the film's middle in VASP (12 atoms): 333 s on 32 vCPUs (AMD EPYC)."]}